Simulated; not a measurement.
{"material": "C2/m SrBi₂O₄(100) on I-42d SiO₂(100)", "family": "junctions of semiconductors and insulators", "design": {"substrate": "SiO2 I-42d", "film": "SrBi2O4", "fit": 1}, "method": "One abrupt interface between two stoichiometric slabs in vacuum, at 0 K, with the film strained to the substrate. Indices are on the axes of each space group's standard setting. Each crystal was relaxed beforehand in r²SCAN+rVV10 in VASP. The learned potential PET-MAD ranked its faces and endings, and with D3 chose the arrangement, and but for magnetic metals and some other magnets set the film's thinning and inner displacements and each slab's far face, which DFT holds as they are. r²SCAN+rVV10 in our DFT code (PAW, 480 eV, dipole correction) relaxed up to 6 Å on each side of the interface, and the same atoms of each slab alone, for up to three pairs of endings. The values are those of the pair with the highest work of separation less the cost of its two cuts, which is the potential's less what the bare slabs gain in DFT. That pair's bare substrate is then looked up in a table, made once beforehand, of the slabs that this library's calculations relaxed for the same cut of that face. The lowest in the same cell and on the same k-mesh is taken, unless one on another mesh, or in a smaller cell that tiles this one, is clearly lower. Any with more paired anions is passed over. The table's slab is run as it stands, in this cell and on this k-mesh, and here it's 1.06 J/m² lower than the search's own. So the work of separation, the substrate's bare levels and the dipole are that slab's. The bare film is the search's own, and may not be its lowest. The film is then joined to that slab again, as it is wherever under 0.5 J/m² of work is left. On that build the new cell ends 0.27 J/m² above the first, so the first is reported, with none of its values from that build. The field that carries the joined cell's band edges to the interface is still fitted with the search's own slab. Band edges are those of the unstrained bulk crystals in HSE06, plus any spin–orbit shift, lined up by the atoms' potentials in each slab's middle, and followed to the interface along any field there. The spin–orbit shifts of SrBi₂O₄ are HSE06's own, on that build. They're how far the whole zone's edges move, against the mean potential, when the coupling is turned on.", "check_against_measurements": {"summary": "The valence offsets were compared with published measurements on 103 pairs, whatever face was measured, and the conduction offsets on 40, many of them derived from measured gaps. They were 0.91 and 0.93 eV off (root mean square). Half of the valence offsets were within 0.38 eV, but 19 missed by over 1 eV, and the worst by 3.9 eV. Sorted afterwards, those with a face that is said to be made neutral by a partly filled plane, or with a warning of a field, did no better than predicting no change, and those with a gap of over 6 eV were about 1.2 eV off. The work and the dipole are unchecked. About a fifth of the library was added after this comparison: most of its magnets, ordered alloys and semimetals, every crystal of over 24 atoms, and those with Pr, Nd or a noble gas.", "properties": {"valence offset": {"bar": "missed, with a mean error in a change of 0.92 eV, against a bar of 0.35 and 1.76 for predicting no change", "least_change_taken_as_resolved": "0.95 eV"}, "conduction offset": {"bar": "missed, with a mean error in a change of 0.70 eV, against a bar of 0.35 and 1.42 for predicting no change", "least_change_taken_as_resolved": "0.95 eV"}}}, "known_limit": "Our DFT code often warns that a k-mesh, which is shifted off Γ, lacks the crystal's symmetry. For 107 bulk crystals with that warning, the HSE06 gaps were within 0.1 eV of VASP's. Its effect on the slabs is untested.", "warnings": ["Nothing tests how far the two crystals would react in time, or whether this interface could be grown. Other faces, endings or oxygen contents can give very different values."], "caution": "Some of these results are doubtful; see the notes after them.", "substrate": {"formula": "SiO2", "space_group": "I-42d", "lattice_lengths_A": [4.886, 4.886, 7.298], "face": "(100)", "cells_in_the_ending": 1, "outer_planes_before_relaxing": "O, O at 0.7 Å, Si₂ at 1.2 Å, O at 1.7 Å (the cut goes through a plane of O₂, and leaves it partly filled, with O)", "on_the_relaxed_bare_face": "each element's outermost atom lies at a depth of 0.0 Å for O and 1.2 Å for Si", "hse06_gap_eV": 7.83, "r2scan_rvv10_gap_without_spin_orbit_coupling_eV": 6.53, "spin_orbit_coupling_included": false, "bare_ionisation_energy_eV": 9.82, "bare_electron_affinity_eV": 1.99}, "film": {"formula": "SrBi2O4", "space_group": "C2/m", "lattice_lengths_A": [19.207, 4.337, 6.036], "face": "(100)", "cells_in_the_ending": 1, "outer_planes_before_relaxing": "BiO₂, Bi at 0.4 Å, O at 1.9 Å, O at 2.5 Å", "on_the_relaxed_bare_face": "each element's outermost atom lies at a depth of 0.0 Å for Bi, 0.3 Å for O and 3.1 Å for Sr", "note": "The lattice lengths are the unstrained crystal's, and the bare levels the strained film's.", "hse06_gap_eV": 3.5, "r2scan_rvv10_gap_without_spin_orbit_coupling_eV": 2.99, "spin_orbit_coupling_included": true, "bare_ionisation_energy_eV": 5.41, "bare_electron_affinity_eV": 1.91}, "fit": "4 cells of SrBi₂O₄(100) on 3 of SiO₂(100), with [010] along [011], in 107.0 Å² and 256 atoms; the film is strained by +3.7% and −1.5% in the plane and −0.6% along its normal", "values": {"valence_offset_eV": 2.49, "conduction_offset_eV": -1.83, "work_of_separation_J_per_m2": 0.43, "shortest_distance_across_A": 1.59, "interface_dipole_eV": -1.92, "alignment": "straddling (type I), with the lower conduction edge in SrBi₂O₄ and the higher valence edge in SrBi₂O₄"}, "standard_errors": {}, "definitions": {"valence_offset_eV": "The film's valence edge less the substrate's.", "conduction_offset_eV": "The film's conduction edge less the substrate's.", "work_of_separation_J_per_m2": "The energy to part the interface into two relaxed slabs, with the film still strained.", "shortest_distance_across_A": "The shortest distance between an atom of the substrate and one of the film.", "interface_dipole_eV": "How far joining raises the film's levels against the substrate's, from where a common vacuum level puts them."}, "search": ["the learned potential PET-MAD, with D3's dispersion, relaxed 32 placings, and has a work of separation of 1.48 J/m² for this one, against its own bare slabs", "SiO₂ ends, before relaxing and in one cell of its face, in O, O at 0.7 Å, Si₂ at 1.2 Å, O at 1.7 Å (the cut goes through a plane of O₂, and leaves it partly filled, with O)", "SrBi₂O₄ ends, before relaxing and in one cell of its face, in BiO₂, Bi at 0.4 Å, O at 1.9 Å, O at 2.5 Å"], "other_endings": [], "bonding": "shortest distance across 1.59 Å (O–Si, the film's atom first); contacts within 1.17 times their covalent radii and 0.7 Å of both atoms' shortest: O–Si 1.9 per nm² at 1.59–1.60 Å, Bi–O 0.9 per nm² at 2.25 Å", "structure": {"cell_A": [[4.886, 7.298, 0.0], [-9.771, 7.298, 0.0], [0.0, 0.0, 50.4]], "symbols": "O O Si Si O O O O Si Si O O O O Si Si O O O O Si Si O O O O Si Si O O O O Si Si O O O O Si Si O O O O Si Si O O O O Si Si O O O O Si Si O O O O Si Si O O O O Si Si O O O O Si Si O O O O Si Si O O O O Si Si O O O O Si Si O O O O Si Si O O O O Si Si O O O O Si Si O O O O Si Si O O O O Si Si O O O O Si Si O O O O Si Si O O O O Si Si O O Bi O O Bi O O Sr Sr O O Bi O O Bi Bi O O Bi O O Sr Sr O O Bi O O Bi Bi O O Bi O O Sr Sr O O Bi O O Bi Bi O O Bi O O Sr Sr O O Bi O O Bi Bi O O Bi O O Sr Sr O O Bi O O Bi Bi O O Bi O O Sr Sr O O Bi O O Bi Bi O O Bi O O Sr Sr O O Bi O O Bi Bi O O Bi O O Sr Sr O O Bi O O Bi", "substrate_atoms": 144, "positions_from_the_learned_potential_A": [[-0.8, 8.05, 6.51], [-3.82, 10.04, 7.18], [-5.05, 8.93, 7.56], [-2.72, 10.58, 8.14], [-1.26, 10.05, 8.29], [-3.02, 11.89, 8.96], [-4.34, 8.31, 8.94], [-6.03, 6.36, 9.62], [-7.28, 5.53, 10.17], [-4.84, 7.34, 10.13], [-8.48, 6.47, 10.66], [-0.53, 8.21, 11.37], [-1.92, 11.85, 11.36], [-3.66, 10.03, 12.07], [-0.0, 9.12, 12.59], [-2.44, 10.95, 12.59], [-1.22, 10.03, 13.12], [-2.97, 11.86, 13.82], [-4.36, 8.21, 13.82], [-6.11, 6.39, 14.51], [-2.44, 12.77, 15.04], [-4.89, 7.3, 15.04], [-3.66, 13.68, 15.56], [-0.53, 8.21, 16.26], [-1.92, 11.86, 16.26], [-3.66, 10.03, 16.95], [-0.0, 9.12, 17.48], [-2.44, 10.95, 17.48], [-1.22, 10.03, 18.01], [-2.97, 11.86, 18.7], [-4.36, 8.21, 18.7], [-6.11, 6.39, 19.4], [-2.44, 12.77, 19.92], [-4.89, 7.3, 19.92], [-3.66, 13.68, 20.45], [-0.46, 8.19, 21.19], [-1.89, 11.87, 21.16], [-3.72, 10.08, 21.71], [-0.01, 9.13, 22.43], [-2.48, 10.92, 22.31], [-1.33, 9.96, 22.87], [-3.03, 11.77, 23.57], [-4.36, 8.26, 23.45], [-6.06, 6.24, 24.01], [-2.4, 12.62, 24.78], [-4.67, 6.91, 24.17], [-8.35, 6.4, 25.28], [-1.74, 11.81, 25.97], [-5.68, 8.05, 6.51], [1.07, 2.74, 7.18], [-0.17, 1.63, 7.56], [2.17, 3.28, 8.14], [-6.15, 10.05, 8.29], [1.86, 4.59, 8.96], [0.54, 1.02, 8.94], [3.74, 6.36, 9.62], [2.49, 5.53, 10.17], [-9.73, 7.34, 10.13], [1.29, 6.47, 10.66], [-5.41, 8.21, 11.37], [2.97, 4.55, 11.36], [1.22, 2.74, 12.07], [-4.89, 9.12, 12.59], [-7.33, 10.95, 12.59], [-6.11, 10.03, 13.12], [1.92, 4.56, 13.82], [0.53, 0.91, 13.82], [3.66, 6.39, 14.51], [2.44, 5.47, 15.04], [0.0, 0.0, 15.04], [1.22, 6.39, 15.56], [-5.41, 8.21, 16.26], [2.97, 4.56, 16.26], [1.22, 2.74, 16.95], [-4.89, 9.12, 17.48], [-7.33, 10.95, 17.48], [-6.11, 10.03, 18.01], [1.92, 4.56, 18.7], [0.53, 0.91, 18.7], [3.66, 6.39, 19.4], [2.44, 5.47, 19.92], [0.0, 0.0, 19.92], [1.22, 6.38, 20.45], [-5.48, 8.21, 21.12], [2.97, 4.5, 21.1], [1.18, 2.71, 21.89], [-4.96, 9.22, 22.24], [2.38, 3.67, 22.35], [-6.15, 10.06, 22.89], [1.88, 4.67, 23.49], [0.46, 0.98, 23.75], [3.79, 6.3, 24.38], [2.5, 5.38, 24.82], [-9.72, 7.27, 24.98], [1.35, 6.43, 25.33], [2.85, 4.35, 25.97], [-0.8, 0.76, 6.51], [1.07, 10.04, 7.18], [-0.17, 8.93, 7.56], [-2.72, 3.28, 8.14], [-1.26, 2.75, 8.29], [-3.02, 4.59, 8.96], [0.54, 8.31, 8.94], [-1.14, 6.36, 9.62], [-2.4, 5.53, 10.17], [0.04, 7.34, 10.13], [-3.59, 6.47, 10.66], [-0.53, 0.91, 11.37], [-1.92, 4.55, 11.36], [1.22, 10.03, 12.07], [-0.0, 1.82, 12.59], [-2.44, 3.65, 12.59], [-1.22, 2.74, 13.12], [-2.97, 4.56, 13.82], [0.53, 8.21, 13.82], [-1.22, 6.39, 14.51], [-2.44, 5.47, 15.04], [-0.0, 7.3, 15.04], [-3.66, 6.39, 15.56], [-0.53, 0.91, 16.26], [-1.92, 4.56, 16.26], [1.22, 10.03, 16.95], [-0.0, 1.82, 17.48], [-2.44, 3.65, 17.48], [-1.22, 2.74, 18.01], [-2.97, 4.56, 18.7], [0.53, 8.21, 18.7], [-1.22, 6.39, 19.4], [-2.44, 5.47, 19.92], [-0.0, 7.3, 19.92], [-3.66, 6.4, 20.49], [-0.5, 0.86, 21.21], [-1.92, 4.56, 21.15], [-3.75, 2.86, 21.93], [-0.03, 1.79, 22.44], [-2.45, 3.69, 22.39], [-1.28, 2.72, 22.9], [-2.86, 4.7, 23.61], [0.55, 8.35, 23.72], [-1.11, 6.51, 24.42], [-2.24, 5.48, 24.91], [0.12, 7.43, 25.01], [-3.6, 6.49, 25.21], [-1.98, 4.68, 26.23], [-5.47, 6.99, 43.89], [-4.76, 9.16, 43.62], [-7.22, 8.18, 43.56], [-6.53, 10.38, 43.51], [-4.9, 6.57, 42.0], [-8.93, 6.76, 41.5], [-4.54, 8.99, 40.84], [-3.44, 5.4, 40.38], [-6.39, 7.64, 39.73], [-3.07, 7.81, 39.21], [-6.32, 7.65, 37.71], [-5.64, 9.84, 37.59], [-3.21, 5.21, 37.57], [-4.95, 3.74, 37.3], [-4.81, 9.23, 34.41], [-6.55, 7.76, 34.14], [-6.56, 10.42, 34.12], [-3.44, 5.33, 34.0], [-6.69, 5.16, 32.5], [-3.34, 5.27, 31.99], [-6.36, 7.63, 31.31], [-2.8, 7.44, 30.9], [-5.64, 9.84, 30.2], [-4.99, 6.3, 29.75], [-3.02, 13.11, 28.4], [-7.55, 8.59, 28.07], [-2.55, 7.36, 28.27], [-4.19, 5.83, 27.93], [-0.59, 3.34, 43.89], [0.13, 5.51, 43.62], [-2.33, 4.53, 43.56], [-1.65, 6.73, 43.51], [-0.02, 2.92, 42.0], [-4.05, 3.11, 41.5], [0.35, 5.35, 40.84], [-8.33, 9.04, 40.38], [-1.5, 3.99, 39.73], [1.81, 4.16, 39.21], [-1.43, 4.0, 37.71], [-0.75, 6.2, 37.59], [-8.1, 8.86, 37.57], [-0.06, 0.1, 37.3], [0.07, 5.58, 34.41], [-1.67, 4.11, 34.14], [-1.68, 6.78, 34.12], [-8.33, 8.98, 34.0], [-1.8, 1.51, 32.5], [-8.32, 9.09, 31.97], [-1.43, 3.89, 31.27], [2.23, 4.06, 30.98], [-0.74, 6.23, 30.27], [-0.54, 2.48, 29.08], [-2.75, 2.55, 28.29], [-2.56, 4.67, 28.84], [2.21, 3.99, 28.52], [0.69, 2.52, 27.33], [-3.03, 10.64, 43.89], [-7.2, 5.51, 43.62], [-4.77, 11.83, 43.56], [-8.97, 6.73, 43.51], [-2.46, 10.22, 42.0], [-6.49, 10.41, 41.5], [-6.98, 5.35, 40.84], [-1.0, 9.04, 40.38], [-3.95, 11.29, 39.73], [-5.51, 4.16, 39.21], [-3.88, 11.3, 37.71], [-8.08, 6.2, 37.59], [-0.77, 8.86, 37.57], [-2.51, 7.39, 37.3], [-7.26, 5.58, 34.41], [-4.11, 11.41, 34.14], [-9.01, 6.78, 34.12], [-1.0, 8.98, 34.0], [-4.25, 8.81, 32.5], [-1.05, 9.03, 31.96], [-3.84, 11.25, 31.3], [-5.17, 3.96, 30.8], [-8.22, 6.31, 30.33], [-2.5, 11.05, 29.06], [-5.83, 10.01, 28.17], [-5.02, 12.36, 28.31], [0.06, 10.81, 28.06], [-1.67, 9.98, 27.27], [1.85, 6.99, 43.89], [-2.32, 1.86, 43.62], [0.11, 8.18, 43.56], [-4.09, 3.08, 43.51], [2.43, 6.57, 42.0], [-1.61, 6.76, 41.5], [-2.1, 1.7, 40.84], [-5.89, 12.69, 40.38], [0.94, 7.64, 39.73], [-0.63, 0.51, 39.21], [1.01, 7.65, 37.71], [-3.2, 2.55, 37.59], [-5.65, 12.51, 37.57], [2.38, 3.74, 37.3], [-2.37, 1.93, 34.41], [0.78, 7.76, 34.14], [-4.12, 3.13, 34.12], [-5.88, 12.63, 34.0], [0.64, 5.16, 32.5], [-5.75, 12.63, 32.0], [1.0, 7.57, 31.39], [-0.37, 0.34, 30.86], [1.57, 9.69, 30.24], [2.54, 6.55, 29.85], [-0.91, 6.04, 28.23], [-0.25, 8.24, 26.34], [-0.33, 0.68, 26.36], [2.88, 5.96, 27.87]], "relaxed_positions_A": [[-0.8, 8.05, 6.51], [-3.82, 10.04, 7.18], [-5.05, 8.93, 7.56], [-2.72, 10.58, 8.14], [-1.26, 10.05, 8.29], [-3.02, 11.89, 8.96], [-4.34, 8.31, 8.94], [-6.03, 6.36, 9.62], [-7.28, 5.53, 10.17], [-4.84, 7.34, 10.13], [-8.48, 6.47, 10.66], [-0.53, 8.21, 11.37], [-1.92, 11.85, 11.36], [-3.66, 10.03, 12.07], [0.0, 9.12, 12.59], [-2.44, 10.95, 12.59], [-1.22, 10.03, 13.12], [-2.97, 11.86, 13.82], [-4.36, 8.21, 13.82], [-6.11, 6.39, 14.51], [-2.44, 12.77, 15.04], [-4.89, 7.3, 15.04], [-3.66, 13.68, 15.56], [-0.53, 8.21, 16.26], [-1.92, 11.86, 16.26], [-3.66, 10.03, 16.95], [0.0, 9.12, 17.48], [-2.44, 10.95, 17.48], [-1.22, 10.03, 18.01], [-2.97, 11.86, 18.7], [-4.36, 8.21, 18.7], [-6.11, 6.39, 19.4], [-2.44, 12.77, 19.92], [-4.89, 7.3, 19.92], [-3.66, 13.68, 20.44], [-0.46, 8.19, 21.19], [-1.89, 11.86, 21.14], [-3.7, 10.06, 21.7], [0.01, 9.12, 22.43], [-2.47, 10.92, 22.31], [-1.3, 9.97, 22.87], [-3.04, 11.78, 23.54], [-4.38, 8.25, 23.47], [-6.11, 6.27, 24.09], [-2.44, 12.61, 24.79], [-4.7, 6.92, 24.21], [-8.43, 6.36, 25.29], [-1.8, 11.76, 25.96], [-5.68, 8.05, 6.51], [1.07, 2.74, 7.18], [-0.17, 1.63, 7.56], [2.17, 3.28, 8.14], [-6.15, 10.05, 8.29], [1.86, 4.59, 8.96], [0.54, 1.02, 8.94], [3.74, 6.36, 9.62], [2.49, 5.53, 10.17], [-9.73, 7.34, 10.13], [1.29, 6.47, 10.66], [-5.41, 8.21, 11.37], [2.97, 4.55, 11.36], [1.22, 2.74, 12.07], [-4.89, 9.12, 12.59], [-7.33, 10.95, 12.59], [-6.11, 10.03, 13.12], [1.92, 4.56, 13.82], [0.53, 0.91, 13.82], [3.66, 6.39, 14.51], [2.44, 5.47, 15.04], [0.0, 0.0, 15.04], [1.22, 6.39, 15.56], [-5.41, 8.21, 16.26], [2.97, 4.56, 16.26], [1.22, 2.74, 16.95], [-4.89, 9.12, 17.48], [-7.33, 10.95, 17.48], [-6.11, 10.03, 18.01], [1.92, 4.56, 18.7], [0.53, 0.91, 18.7], [3.66, 6.39, 19.4], [2.44, 5.47, 19.92], [0.0, 0.0, 19.92], [1.22, 6.38, 20.44], [-5.48, 8.22, 21.11], [2.97, 4.5, 21.09], [1.2, 2.69, 21.87], [-4.95, 9.22, 22.25], [2.39, 3.67, 22.34], [-6.13, 10.07, 22.88], [1.87, 4.67, 23.47], [0.48, 0.97, 23.74], [3.74, 6.33, 24.34], [2.49, 5.38, 24.8], [-9.75, 7.27, 24.97], [1.32, 6.39, 25.33], [2.89, 4.35, 25.93], [-0.8, 0.76, 6.51], [1.07, 10.04, 7.18], [-0.17, 8.93, 7.56], [-2.72, 3.28, 8.14], [-1.26, 2.75, 8.29], [-3.02, 4.59, 8.96], [0.54, 8.31, 8.94], [-1.14, 6.36, 9.62], [-2.4, 5.53, 10.17], [0.04, 7.34, 10.13], [-3.59, 6.47, 10.66], [-0.53, 0.91, 11.37], [-1.92, 4.55, 11.36], [1.22, 10.03, 12.07], [0.0, 1.82, 12.59], [-2.44, 3.65, 12.59], [-1.22, 2.74, 13.12], [-2.97, 4.56, 13.82], [0.53, 8.21, 13.82], [-1.22, 6.39, 14.51], [-2.44, 5.47, 15.04], [0.0, 7.3, 15.04], [-3.66, 6.39, 15.56], [-0.53, 0.91, 16.26], [-1.92, 4.56, 16.26], [1.22, 10.03, 16.95], [0.0, 1.82, 17.48], [-2.44, 3.65, 17.48], [-1.22, 2.74, 18.01], [-2.97, 4.56, 18.7], [0.53, 8.21, 18.7], [-1.22, 6.39, 19.4], [-2.44, 5.47, 19.92], [0.0, 7.3, 19.92], [-3.66, 6.4, 20.47], [-0.5, 0.86, 21.2], [-1.92, 4.56, 21.13], [-3.73, 2.85, 21.91], [-0.01, 1.78, 22.44], [-2.43, 3.68, 22.39], [-1.25, 2.72, 22.89], [-2.85, 4.68, 23.59], [0.56, 8.34, 23.72], [-1.13, 6.53, 24.38], [-2.23, 5.47, 24.9], [0.11, 7.42, 25.0], [-3.6, 6.46, 25.2], [-1.93, 4.67, 26.2], [-5.49, 6.99, 43.89], [-4.77, 9.17, 43.61], [-7.23, 8.19, 43.55], [-6.54, 10.39, 43.5], [-4.91, 6.58, 41.99], [-8.95, 6.77, 41.49], [-4.55, 9.0, 40.83], [-3.45, 5.4, 40.37], [-6.4, 7.65, 39.72], [-3.08, 7.82, 39.2], [-6.33, 7.66, 37.7], [-5.65, 9.85, 37.58], [-3.22, 5.22, 37.56], [-4.96, 3.75, 37.29], [-4.82, 9.24, 34.4], [-6.56, 7.77, 34.13], [-6.58, 10.43, 34.11], [-3.45, 5.34, 33.99], [-6.7, 5.17, 32.49], [-3.34, 5.27, 31.98], [-6.37, 7.64, 31.32], [-2.81, 7.45, 30.9], [-5.67, 9.84, 30.17], [-5.0, 6.31, 29.76], [-3.04, 13.1, 28.39], [-7.57, 8.62, 27.98], [-2.56, 7.37, 28.27], [-4.21, 5.84, 27.94], [-0.6, 3.35, 43.89], [0.11, 5.52, 43.61], [-2.34, 4.54, 43.55], [-1.66, 6.74, 43.5], [-0.03, 2.93, 41.99], [-4.06, 3.12, 41.49], [0.33, 5.35, 40.83], [-8.34, 9.05, 40.37], [-1.52, 4.0, 39.72], [1.8, 4.17, 39.2], [-1.45, 4.01, 37.7], [-0.77, 6.2, 37.58], [-8.11, 8.87, 37.56], [-0.07, 0.1, 37.29], [0.06, 5.59, 34.4], [-1.68, 4.12, 34.13], [-1.69, 6.78, 34.11], [-8.34, 8.98, 33.99], [-1.82, 1.52, 32.49], [-8.34, 9.11, 31.96], [-1.43, 3.9, 31.27], [2.22, 4.07, 30.96], [-0.75, 6.25, 30.26], [-0.55, 2.48, 29.07], [-2.76, 2.56, 28.29], [-2.57, 4.69, 28.82], [2.18, 4.01, 28.49], [0.66, 2.55, 27.31], [-3.04, 10.64, 43.89], [-7.21, 5.52, 43.61], [-4.78, 11.84, 43.55], [-8.99, 6.74, 43.5], [-2.47, 10.23, 41.99], [-6.5, 10.42, 41.49], [-6.99, 5.35, 40.83], [-1.01, 9.05, 40.37], [-3.96, 11.3, 39.72], [-5.53, 4.17, 39.2], [-3.89, 11.3, 37.7], [-8.1, 6.2, 37.58], [-0.78, 8.87, 37.56], [-2.52, 7.4, 37.29], [-7.27, 5.59, 34.4], [-4.12, 11.42, 34.13], [-9.02, 6.78, 34.11], [-1.01, 8.98, 33.99], [-4.26, 8.82, 32.49], [-1.06, 9.04, 31.95], [-3.85, 11.24, 31.31], [-5.18, 3.96, 30.81], [-8.23, 6.33, 30.32], [-2.53, 11.05, 29.07], [-5.86, 10.03, 28.15], [-5.05, 12.37, 28.33], [0.03, 10.81, 28.07], [-1.7, 9.96, 27.3], [1.84, 6.99, 43.89], [-2.33, 1.87, 43.61], [0.1, 8.19, 43.55], [-4.1, 3.09, 43.5], [2.41, 6.58, 41.99], [-1.62, 6.77, 41.49], [-2.11, 1.7, 40.83], [-5.9, 12.7, 40.37], [0.93, 7.65, 39.72], [-0.64, 0.52, 39.2], [1.0, 7.66, 37.7], [-3.21, 2.55, 37.58], [-5.67, 12.51, 37.56], [2.37, 3.75, 37.29], [-2.38, 1.94, 34.4], [0.77, 7.77, 34.13], [-4.13, 3.13, 34.11], [-5.9, 12.63, 33.99], [0.63, 5.17, 32.49], [-5.76, 12.63, 31.99], [0.99, 7.58, 31.39], [-0.38, 0.35, 30.86], [1.57, 9.7, 30.23], [2.52, 6.58, 29.83], [-0.91, 6.05, 28.22], [-0.27, 8.23, 26.33], [-0.37, 0.71, 26.33], [2.86, 5.99, 27.87]], "largest_force_eV_per_A": 0.035}, "notes_on_the_results": {"warnings": ["Alone, the slab of SiO₂ has states deep in its gap, as a face that isn't fully reconstructed does. Its bare levels, the dipole and the work may therefore be far from a real surface's, and so may the line-up where the crystals hardly bond.", "The joined cell has rearranged, moving an atom of O in SrBi₂O₄ by 1.8 Å, and another search could end elsewhere.", "The crystals have begun to react or mix, and the values include that. These atoms have lost at least half of their shortest bonds to their own crystal, and are bonded to the other: 2 O of SrBi₂O₄ (from Bi to Si).", "Alone, the slab of SiO₂ has rearranged, moving an atom of O by 2.1 Å. Its bare levels are that slab's, and the work is measured against it.", "The comparison with measurements had each search's own bare slabs and joined cell, so it doesn't test a work that is found this way.", "The comparison with measurements had no search of the whole zone, and took every spin–orbit shift from r²SCAN, so it doesn't test how the edges of SrBi₂O₄ are found here."]}, "run_times": ["structure search with the learned potential PET-MAD and D3 (256 atoms): 739 s on 16 vCPUs (AMD EPYC).", "r²SCAN+rVV10 potentials and edges of a bulk crystal in our DFT code, 2 runs (6 to 14 atoms): 6 to 9 s each on 16 vCPUs (AMD EPYC).", "HSE06 band edges of a bulk crystal in our DFT code, 2 runs (6 to 14 atoms): 8 to 13 s each on 16 vCPUs (AMD EPYC).", "r²SCAN+rVV10 relaxation of a slab in our DFT code, 3 runs (112 to 256 atoms): 181 to 892 s each on 16 vCPUs (Intel Xeon).", "r²SCAN+rVV10 single point of a slab in our DFT code, 3 runs (112 to 256 atoms): 112 to 363 s each on 16 vCPUs (Intel Xeon).", "r²SCAN+rVV10 single point of the table's slab in our DFT code (144 atoms): 62 s on 16 vCPUs (AMD EPYC).", "r²SCAN+rVV10 single point of a slab in our DFT code, 2 runs (256 atoms): 201 to 311 s each on 32 vCPUs (Intel Xeon).", "r²SCAN+rVV10 single point of a slab in our DFT code, 2 runs (112 to 144 atoms): 197 to 203 s each on 16 vCPUs (Intel Xeon).", "potentials and band edges of a bulk crystal in our DFT code, in r²SCAN+rVV10, 2 runs (6 to 14 atoms): 9 to 10 s each on 16 vCPUs (AMD EPYC, Intel Xeon).", "search of a film's placings with the learned potential PET-MAD and D3 (256 atoms): 201 s on 16 vCPUs (AMD EPYC).", "r²SCAN+rVV10 relaxation of a slab in our DFT code (256 atoms): 124 s on 32 vCPUs (AMD EPYC).", "HSE06 band edges of SiO₂, at listed points and over the zone, in our DFT code (6 atoms): 9 s on 16 vCPUs (AMD EPYC).", "HSE06 band edges of SrBi₂O₄, at listed points and over the zone, in our DFT code (14 atoms): 15 s on 16 vCPUs (AMD EPYC).", "HSE06 band edges of SrBi₂O₄ over the zone, without and with spin–orbit coupling, each started from r²SCAN, in our DFT code (14 atoms): 300 s on 16 vCPUs (Intel Xeon)."]}